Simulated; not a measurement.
{"property": "local vibrational modes of a defect", "host": "silicon", "formula": "Si", "defect": "Ge on a site of Si paired with an interstitial O", "symbol": "Ge_Si–O_i", "charge": "0", "space_group_of_the_host": "Fd-3m", "series": ["Local modes of an interstitial O paired with another defect, in silicon", "Local modes of Ge_Si–O_i in silicon, by charge", "Local modes of Ge_Si–O_i(0) across hosts"], "method": "Every value is calculated by DFT, and not measured, in the plane-wave PAW program VASP 6.6.1, and is in the meta-GGA r²SCAN unless it's under another method's name. The cell has 216 sites, on the lattice of r²SCAN in our DFT code, with one mean-value k-point, a cutoff of 500 eV and the PAW files Ge_d, O_GW_new and Si. Each run began with a rough one in PBEsol. The form and spin that it starts from were the lowest at this charge in HSE06, in a search of many sites, shapes and spins in our DFT code, on an earlier build, in which this charge is stable for some Fermi levels. That leaves out states whose carrier spreads into the host's bands. Such a search misses a lower form in about 4% of cases. r²SCAN relaxed that start, and moved the light atom (O#1) by ±0.02 Å along three axes. The other force constants began as the perfect supercell's in r²SCAN, with guessed springs for new bonds. Those that a local mode needs were then calculated, by further moves along it, until at least 95% of it lay along calculated moves. That analysis is by our own code. To compare methods, r²SCAN, the screened hybrid HSE06 and the GGAs PBEsol and RPBE were each set to relax the defect in a cell of 64 sites with one k-point, and to move it there along the highest of those modes, up to three (only the highest of a degenerate set), allowing for a small change in their shape. All keep that one lattice. Each method's own would change its values. There is no dispersion term, spin–orbit coupling, temperature or zero-point expansion of the lattice.", "lab_check": "For modes of heavier atoms, r²SCAN passed a check against 45 measured lines in semiconductors, with none in an oxide. It found no mode for one. Its harmonic values of the rest were 2.0% off on average and 9% at worst, and its changes between defects in one host were 8% off, with the right sign in 269 of the 270 that were over 3%. HSE06 was about 2% off, and PBEsol and RPBE 3 to 4% too low. Over both H and heavier atoms, 45 isotope shifts were 4.6% off. Most of the measured lines were read in abstracts, reviews and tables, and no mode in a gap of the host's bands was among them.", "known_error": "In four defects in silicon, a 2×2×2 k-mesh changed the local modes in this cell by at most 1.3%. But it changed the two of H beside Pt by 6% and 25%, and H beside Ag didn't converge on it, so a defect with a deep level and a soft bond can be much further off. Harder PAW files at 950 eV changed 115 defects' modes by 0.5% on average and 7% at most. Moving every atom changed three defects' by at most 0.2%. A mode near a band's edge can count as local in one cell and not in another, and one can be missed if it's weakly localised, above all in a gap, or if it lies mostly on a displaced neighbour. Under 1,000 cm⁻¹ HSE06's values, which come from its forces, are now and then rough. ", "definitions": "A local mode here lies outside the perfect crystal's phonon bands (over 1% above their top, or in a gap and 2.5% clear of them), and has at least 30% of its kinetic energy on the light atoms and their neighbours. The defect's other atoms may have modes of their own, which are given apart, and only where they were calculated and lie over 2% above the bands. The point group is that of the atoms within about 3 Å of the defect, to 0.05 Å. Modes that it makes degenerate are given as one, at their mean, since the cell's shape and its k-points can split them, and can lower the point group too. Wavenumbers are harmonic unless they're called anharmonic, and are for each element's commonest isotope. Whether a mode shows in infrared absorption or Raman scattering isn't calculated. A light atom's force constants and own wavenumbers are with every other atom held, along its three principal axes, and aren't lines of a spectrum. Its quartiles are those of the wavenumbers among which its kinetic energy along that axis is shared once all atoms move. Inside the host's bands these are rough, since they rest mostly on the perfect crystal's force constants, and are no sharp lines. A small v is a vacancy.", "structure_in_r²SCAN": {"shape": "One O lies between the sites, with 2 Si at 1.61 Å. One Ge lies on a 4-fold site of Si, with 4 Si at 2.36 to 2.40 Å. Those two atoms are 3.23 Å apart. Of the host's other atoms, these have drawn apart: Si–Si from 2.36 to 3.20 Å.", "point_group": "C1, but within 0.15 Å of Cs", "atoms_Å": {"O#1": "0.000 0.000 0.000", "Si#2": "0.789 -0.944 -1.038", "Si#3": "-1.088 0.885 0.795", "Ge#4": "-0.834 -2.156 -2.258"}, "largest_force_left_eV/Å": 0.009}, "electrons_in_r²SCAN": {"net_spin_μB": 0, "least_gap_within_one_spin_at_the_k_point_eV": 1.12, "energies_of_other_net_spins_above_it_unrelaxed_with_64_sites_and_one_k_point_eV": {"2 μB": 1.33}}, "top_of_the_host's_phonon_bands_in_r²SCAN": "519 cm⁻¹, from the force constants of a perfect cell of 216 sites.", "local_modes": [{"r²SCAN_wavenumber_cm⁻¹": 1153, "degeneracy": 1, "lies": "122% above the host's phonon bands", "motion": "O#1 moves to and fro between Si#2 and Si#3, lengthening one distance as it shortens the other: an asymmetric stretch.", "shares_of_its_kinetic_energy": {"O#1": 0.8, "Si#2": 0.1, "Si#3": 0.1}, "moves_for_a_longest_of_1": {"O#1": "-0.59 0.57 0.57", "Si#2": "0.13 -0.15 -0.17", "Si#3": "0.18 -0.14 -0.13"}, "changes_of_bonds_with_those_moves": {"O#1–Si#2": 1.26, "O#1–Si#3": -1.25}, "direction_of_O#1's_move": "1° from a ⟨111⟩ direction", "isotopes_in_r²SCAN": [{"change": "¹⁸O in place of ¹⁶O at O#1", "wavenumber_cm⁻¹": 1100, "shift_cm⁻¹": -52.8}], "by_method_with_64_sites_and_one_k_point_cm⁻¹": {"r²SCAN": 1137, "HSE06": 1146, "PBEsol": 1070, "RPBE": 1069}, "methods'_range_as_%_of_their_mean": 7.0}, {"r²SCAN_wavenumber_cm⁻¹": 625, "degeneracy": 1, "lies": "20% above the host's phonon bands", "motion": "It's mostly a motion of other atoms, with under a tenth of its kinetic energy on O#1.", "shares_of_its_kinetic_energy": {"Si#3": 0.48, "Si#2": 0.47}, "moves_for_a_longest_of_1": {"O#1": "0.20 0.04 0.16", "Si#2": "0.51 -0.57 -0.63", "Si#3": "-0.69 0.54 0.48"}, "changes_of_bonds_with_those_moves": {"O#1–Si#2": 1.02, "O#1–Si#3": 1.04}, "by_method_with_64_sites_and_one_k_point_cm⁻¹": {"r²SCAN": 630, "HSE06": 635, "PBEsol": 607, "RPBE": 606}, "methods'_range_as_%_of_their_mean": 4.6}], "light_atoms_in_r²SCAN": [{"atom": "O#1", "neighbours_Å": {"Si#2": 1.61, "Si#3": 1.613}, "angle_between_them_°": 166, "principal_axes": [{"axis": "-0.59 0.57 0.57", "force_constant_eV/Å²": 63.5, "own_wavenumber_cm⁻¹": 1039, "quartiles_cm⁻¹": [1150, 1150, 1150]}, {"axis": "0.77 0.18 0.61", "force_constant_eV/Å²": 1.64, "own_wavenumber_cm⁻¹": 167, "quartiles_cm⁻¹": [50, 50, 190]}, {"axis": "-0.25 -0.80 0.54", "force_constant_eV/Å²": 0.9, "own_wavenumber_cm⁻¹": 124, "quartiles_cm⁻¹": [10, 10, 170]}]}], "bonds_by_method_with_64_sites_and_one_k_point_Å": {"mean from O#1 to Si#2 and Si#3": {"r²SCAN": 1.615, "HSE06": 1.613, "PBEsol": 1.635, "RPBE": 1.636}}, "host_crystal": {"primitive_cell_Å": ["0.0000 2.7221 -2.7221", "-2.7221 -2.7221 0.0000", "0.0000 2.7221 2.7221"], "supercell_matrices": {"216 sites": [[-3, -6, -3], [-3, 0, 3], [-3, 0, -3]], "64 sites": [[-2, -4, -2], [-2, 0, 2], [-2, 0, -2]]}}, "run_times": ["r²SCAN relaxation, force constants and local modes, in VASP, in the main cell (217 atoms): 3,108 s on 32 vCPUs (AMD EPYC).", "r²SCAN relaxation and displacements, in VASP, in the small cell (65 atoms): 329 s on 16 vCPUs (AMD EPYC).", "HSE06 relaxation and displacements, in VASP, in the small cell (65 atoms): 589 s on 16 vCPUs (AMD EPYC).", "PBEsol relaxation and displacements, in VASP, in the small cell (65 atoms): 152 s on 16 vCPUs (AMD EPYC).", "RPBE relaxation and displacements, in VASP, in the small cell (65 atoms): 219 s on 16 vCPUs (AMD EPYC).", "r²SCAN single point at another spin, in VASP, in the small cell (65 atoms): 108 s on 16 vCPUs (AMD EPYC)."]}